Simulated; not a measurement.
{"material": "Cmc2₁ WP₂(010) on R-3m YOF(0001)", "family": "metals on semiconductors and insulators", "design": {"substrate": "YOF", "film": "WP2", "fit": 1}, "method": "One abrupt interface between two stoichiometric slabs in vacuum, at 0 K, with the film strained to the substrate. Indices are on the axes of each space group's standard setting. Each crystal was relaxed beforehand in r²SCAN+rVV10 in VASP. The learned potential PET-MAD ranked its faces and endings, and with D3 chose the arrangement, and but for magnetic metals and some other magnets set the film's thinning and inner displacements and each slab's far face, which DFT holds as they are. r²SCAN+rVV10 in our DFT code (PAW, 480 eV, dipole correction) relaxed up to 6 Å on each side of the interface, and the same atoms of each slab alone, for up to three pairs of endings. The values are those of the pair with the highest work of separation less the cost of its two cuts, which is the potential's less what the bare slabs gain in DFT. Band edges are those of the unstrained bulk crystals in HSE06, plus any spin–orbit shift from r²SCAN in VASP, lined up by the atoms' potentials in each slab's middle, and followed to the interface along any field there.", "check_against_measurements": {"summary": "The barriers were compared with published measurements on 249 pairs, whatever face was measured and with a pair's two barriers related by its measured gap, and were 0.45 eV off for electrons and 0.53 for holes (root mean square), with the largest misses on wide gaps. Their differences between two substrates under one metal beat predicting none, though for electrons only narrowly without the gaps of over 5 eV, but those between two metals on one substrate didn't: they were 0.44 eV off against 0.38, though 70% of those measured at 0.2 eV or more had the right sign. The works were compared with those of 62 pairs, mostly from liquid drops on ceramics or glass and then raised by 28% (the median by which the solid metals' calculated surface energies exceed their liquids' measured surface tensions), and were 0.76 J/m² too high on average, most of all on nitrides, SiC and diamond, and their differences were worse than predicting none (1.04 against 0.54 J/m²). The dipole is unchecked. Where two metals' barriers were calculated to differ by 0.65 eV or more, the measured difference was typically a third of that, so a ranking of metals is the calculation's, and may not hold in real contacts. The 25 electron barriers that were calculated at 0.6 eV or less, with 1.5 eV or more for holes, were 0.5 eV too low on average. About a fifth of the library was added after this comparison: most of its magnets, ordered alloys and semimetals, every crystal of over 24 atoms, and those with Pr, Nd or a noble gas. Eleven electron barriers with those metals, seven of them Cr's, were then 0.77 eV off, or 0.43 without Cr on BN, which was 2.2 eV too low. Three more were stopped unfinished.", "properties": {"electron barrier": {"bar": "missed, with an error in a change of substrate of 0.63 eV, against a bar of 0.40 and 1.31 for predicting no change", "least_change_taken_as_resolved": "0.65 eV"}, "hole barrier": {"bar": "missed, with an error in a change of substrate of 0.80 eV, against a bar of 0.40 and 1.71 for predicting no change", "least_change_taken_as_resolved": "0.8 eV"}}, "failed": {"a barrier's change between two metals on one substrate": "an error of 0.44 eV, against a bar of 0.40 and 0.38 for predicting no change", "work of separation": "an error in a change of 1.04 J/m², against a bar of 0.45 and 0.54 for predicting no change"}}, "known_limit": "Against measurements of liquid metals on crystals with a gap, this method's works of separation did worse than predicting no change. They are those of ideal, clean faces, and can be many times the measured ones, above all on diamond, SiC and nitrides. Our DFT code often warns that a k-mesh, which is shifted off Γ, lacks the crystal's symmetry. For 107 bulk crystals with that warning, the HSE06 gaps were within 0.1 eV of VASP's. Its effect on the slabs is untested.", "warnings": ["Nothing tests how far the two crystals would react in time, or whether this interface could be grown. Other faces, endings or oxygen contents can give very different values."], "substrate": {"formula": "YOF", "space_group": "R-3m", "lattice_lengths_A": [3.786, 3.786, 18.832], "face": "(0001)", "cells_in_the_ending": 1, "outer_planes_before_relaxing": "F, Y at 1.0 Å, O at 1.6 Å", "on_the_relaxed_bare_face": "each element's outermost atom lies at a depth of 0.0 Å for F, 1.1 Å for Y and 1.6 Å for O", "hse06_gap_eV": 6.66, "r2scan_rvv10_gap_without_spin_orbit_coupling_eV": 5.47, "spin_orbit_coupling_included": true, "bare_ionisation_energy_eV": 7.53, "bare_electron_affinity_eV": 0.87}, "film": {"formula": "WP2", "space_group": "Cmc2_1", "lattice_lengths_A": [3.172, 11.144, 4.972], "face": "(010)", "cells_in_the_ending": 1, "outer_planes_before_relaxing": "P, WP at 1.3 Å", "on_the_relaxed_bare_face": "each element's outermost atom lies at a depth of 0.0 Å for P and 1.4 Å for W", "note": "The lattice lengths are the unstrained crystal's, and the bare levels the strained film's.", "bare_work_function_eV": 5.09}, "fit": "4 cells of WP₂(010) on 5 of YOF(0001), with [100] along [10-10], in 62.1 Å² and 162 atoms; the film is strained by +3.4% and −4.8% in the plane and +0.3% along its normal", "values": {"electron_barrier_eV": 4.19, "hole_barrier_eV": 2.47, "work_of_separation_J_per_m2": 0.34, "shortest_distance_across_A": 2.9, "interface_dipole_eV": 0.02}, "standard_errors": {}, "definitions": {"electron_barrier_eV": "The substrate's conduction edge less the Fermi level.", "hole_barrier_eV": "The Fermi level less the substrate's valence edge.", "work_of_separation_J_per_m2": "The energy to part the interface into two relaxed slabs, with the film still strained.", "shortest_distance_across_A": "The shortest distance between an atom of the substrate and one of the film.", "interface_dipole_eV": "How far joining raises the film's levels against the substrate's, from where a common vacuum level puts them."}, "search": ["the learned potential PET-MAD, with D3's dispersion, relaxed 32 placings, and has a work of separation of 0.39 J/m² for this one", "YOF ends, before relaxing and in one cell of its face, in F, Y at 1.0 Å, O at 1.6 Å", "WP₂ ends, before relaxing and in one cell of its face, in P, WP at 1.3 Å"], "other_endings": [], "bonding": "shortest distance across 2.90 Å (P–F, the film's atom first); contacts within 1.17 times their covalent radii and 0.7 Å of both atoms' shortest: P–Y 1.6 per nm² at 3.45 Å", "structure": {"cell_A": [[0.0, 6.558, 0.0], [-9.465, -3.279, 0.0], [0.0, 0.0, 50.4]], "symbols": "F Y O O Y F F Y O O Y F F Y O O Y F F Y O O Y F F Y O O Y F F Y O O Y F F Y O O Y F F Y O O Y F F Y O O Y F F Y O O Y F F Y O O Y F F Y O O Y F F Y O O Y F F Y O O Y F F Y O O Y F P W P P W P P W P P W P P W P P W P P W P P W P P W P P W P P W P P W P P W P P W P P W P P W P P W P P W P P W P P W P P W P P W P P W P P W P", "substrate_atoms": 90, "positions_from_the_learned_potential_A": [[-5.68, 1.1, 7.32], [-7.57, 2.19, 8.39], [-7.57, 0.0, 8.96], [-7.57, 2.19, 10.64], [-0.0, 0.0, 11.21], [-5.68, 1.09, 12.26], [-5.68, 3.28, 13.62], [-5.68, 1.09, 14.67], [-7.57, 2.19, 15.22], [-5.68, 1.09, 16.94], [-7.57, 2.19, 17.5], [-7.57, 0.0, 18.54], [-7.57, 2.18, 19.93], [-9.46, 3.28, 20.98], [-5.68, 1.09, 21.54], [-5.68, 3.31, 23.23], [-5.68, 1.09, 23.77], [-7.49, 2.17, 24.79], [-1.89, 1.1, 7.32], [-3.79, 2.19, 8.39], [-3.78, 0.0, 8.96], [-3.79, 2.19, 10.64], [-5.68, 3.28, 11.21], [-1.89, 1.09, 12.26], [-1.89, 3.28, 13.62], [-1.89, 1.09, 14.67], [-3.79, 2.19, 15.22], [-1.89, 1.09, 16.94], [-3.79, 2.19, 17.5], [-3.79, 0.0, 18.54], [-3.78, 2.18, 19.93], [-5.68, 3.29, 20.98], [-1.89, 1.09, 21.54], [-1.9, 3.3, 23.22], [-1.9, 1.09, 23.78], [-3.81, 2.18, 24.72], [-3.78, 4.38, 7.32], [-5.68, -1.09, 8.39], [-5.68, 3.28, 8.96], [-5.68, -1.09, 10.64], [-7.57, 0.0, 11.21], [-3.79, 4.37, 12.26], [-3.79, -0.0, 13.62], [-3.79, 4.37, 14.67], [-5.68, -1.09, 15.22], [-3.79, 4.37, 16.94], [-5.68, -1.09, 17.5], [-5.68, 3.28, 18.54], [-5.68, -1.09, 19.93], [-7.58, -0.01, 20.98], [-3.78, 4.37, 21.53], [-3.78, -0.03, 23.22], [-3.78, 4.37, 23.82], [-5.7, -1.06, 24.91], [-7.57, -2.18, 7.32], [-9.46, -1.09, 8.39], [-9.46, 3.28, 8.96], [-9.46, -1.09, 10.64], [-1.89, 3.28, 11.21], [-7.57, -2.19, 12.26], [-7.57, -0.0, 13.62], [-7.57, -2.19, 14.67], [-9.47, -1.09, 15.22], [-7.57, -2.19, 16.94], [-9.47, -1.09, 17.5], [-9.47, -3.28, 18.54], [-0.0, 2.19, 19.93], [-1.9, 3.29, 20.98], [-7.57, -2.19, 21.54], [-7.58, -0.02, 23.23], [-7.57, -2.19, 23.83], [-0.09, 2.21, 24.83], [-9.46, 1.1, 7.32], [-1.89, 5.46, 8.39], [-1.89, 3.28, 8.96], [-1.89, 5.47, 10.64], [-3.79, 0.0, 11.21], [-9.47, 1.09, 12.26], [-0.0, 6.56, 13.62], [-9.47, 1.09, 14.67], [-1.89, 5.46, 15.22], [-0.0, 4.37, 16.94], [-1.89, 5.46, 17.5], [-1.89, 3.28, 18.54], [-1.89, 5.47, 19.93], [-3.78, -0.01, 20.98], [-9.46, 1.1, 21.54], [-9.45, 3.28, 23.24], [-9.46, 1.09, 23.8], [-1.84, 5.49, 24.88], [-1.29, 0.73, 43.08], [-2.47, 2.37, 41.61], [-4.34, 0.73, 41.66], [-1.94, 0.73, 39.89], [-0.13, 5.65, 39.73], [-3.5, 0.73, 38.44], [-1.11, 5.66, 37.41], [-2.49, 0.71, 36.15], [-4.31, -0.94, 35.92], [-1.94, 5.62, 34.35], [-0.12, 0.71, 34.12], [-3.47, -0.9, 32.86], [-1.13, 0.72, 31.82], [-2.49, 2.37, 30.54], [-4.3, 0.72, 30.38], [-1.97, 0.72, 28.63], [-0.1, 5.66, 28.66], [-3.64, 0.72, 27.22], [-6.02, 4.01, 43.08], [-7.2, -0.91, 41.61], [-9.08, -2.55, 41.66], [-6.67, 4.01, 39.89], [-4.86, 2.37, 39.73], [-8.23, -2.55, 38.44], [-5.84, 2.38, 37.41], [-7.22, 3.99, 36.15], [-9.04, 2.34, 35.92], [-6.67, 2.34, 34.35], [-4.85, 3.99, 34.12], [-8.2, 2.38, 32.86], [-5.86, 4.0, 31.82], [-7.22, -0.91, 30.54], [-9.03, -2.56, 30.39], [-6.7, 4.0, 28.61], [-4.83, 2.36, 28.66], [-8.37, -2.54, 27.19], [-1.29, 4.01, 43.08], [-2.47, 5.65, 41.61], [-4.34, 4.01, 41.66], [-1.94, 4.01, 39.89], [-0.13, 2.37, 39.73], [-3.5, 4.01, 38.44], [-1.11, 2.38, 37.41], [-2.49, 3.99, 36.15], [-4.31, 2.34, 35.92], [-1.94, 2.34, 34.35], [-0.12, 3.99, 34.12], [-3.47, 2.38, 32.86], [-1.13, 4.0, 31.82], [-2.49, 5.64, 30.54], [-4.3, 4.0, 30.38], [-1.96, 4.0, 28.6], [-0.11, 2.36, 28.67], [-3.67, 4.01, 27.2], [-6.02, 0.73, 43.08], [-7.2, 2.37, 41.61], [-9.08, 0.73, 41.66], [-6.67, 0.73, 39.89], [-4.86, -0.91, 39.73], [-8.23, 0.73, 38.44], [-5.84, -0.89, 37.41], [-7.22, 0.71, 36.15], [-9.04, -0.94, 35.92], [-6.67, -0.94, 34.35], [-4.85, 0.71, 34.12], [-8.2, -0.9, 32.86], [-5.86, 0.72, 31.82], [-7.22, 2.36, 30.54], [-9.03, 0.73, 30.38], [-6.7, 0.73, 28.6], [-4.84, -0.91, 28.66], [-8.41, 0.71, 27.22]], "relaxed_positions_A": [[-5.68, 1.1, 7.32], [-7.57, 2.19, 8.39], [-7.57, 0.0, 8.96], [-7.57, 2.19, 10.64], [-0.0, 0.0, 11.21], [-5.68, 1.09, 12.26], [-5.68, 3.28, 13.62], [-5.68, 1.09, 14.67], [-7.57, 2.19, 15.22], [-5.68, 1.09, 16.94], [-7.57, 2.19, 17.5], [-7.57, 0.0, 18.54], [-7.57, 2.19, 19.91], [-9.46, 3.29, 20.95], [-5.68, 1.1, 21.52], [-5.68, 3.32, 23.19], [-5.68, 1.1, 23.74], [-7.51, 2.2, 24.76], [-1.89, 1.1, 7.32], [-3.79, 2.19, 8.39], [-3.78, 0.0, 8.96], [-3.79, 2.19, 10.64], [-5.68, 3.28, 11.21], [-1.89, 1.09, 12.26], [-1.89, 3.28, 13.62], [-1.89, 1.09, 14.67], [-3.79, 2.19, 15.22], [-1.89, 1.09, 16.94], [-3.79, 2.19, 17.5], [-3.79, 0.0, 18.54], [-3.79, 2.19, 19.91], [-5.68, 3.3, 20.95], [-1.89, 1.1, 21.52], [-1.9, 3.3, 23.2], [-1.9, 1.1, 23.76], [-3.83, 2.19, 24.72], [-3.78, 4.38, 7.32], [-5.68, -1.09, 8.39], [-5.68, 3.28, 8.96], [-5.68, -1.09, 10.64], [-7.57, 0.0, 11.21], [-3.79, 4.37, 12.26], [-3.79, 0.0, 13.62], [-3.79, 4.37, 14.67], [-5.68, -1.09, 15.22], [-3.79, 4.37, 16.94], [-5.68, -1.09, 17.5], [-5.68, 3.28, 18.54], [-5.68, -1.08, 19.91], [-7.58, 0.0, 20.95], [-3.78, 4.38, 21.5], [-3.78, -0.01, 23.2], [-3.78, 4.38, 23.77], [-5.68, -1.06, 24.9], [-7.57, -2.18, 7.32], [-9.46, -1.09, 8.39], [-9.46, 3.28, 8.96], [-9.46, -1.09, 10.64], [-1.89, 3.28, 11.21], [-7.57, -2.19, 12.26], [-7.57, 0.0, 13.62], [-7.57, -2.19, 14.67], [-9.47, -1.09, 15.22], [-7.57, -2.19, 16.94], [-9.47, -1.09, 17.5], [-9.47, -3.28, 18.54], [-0.0, 2.19, 19.91], [-1.9, 3.29, 20.95], [-7.57, -2.18, 21.51], [-7.58, -0.01, 23.21], [-7.57, -2.18, 23.78], [-0.09, 2.21, 24.84], [-9.46, 1.1, 7.32], [-1.89, 5.46, 8.39], [-1.89, 3.28, 8.96], [-1.89, 5.47, 10.64], [-3.79, 0.0, 11.21], [-9.47, 1.09, 12.26], [0.0, 6.56, 13.62], [-9.47, 1.09, 14.67], [-1.89, 5.46, 15.22], [0.0, 4.37, 16.94], [-1.89, 5.46, 17.5], [-1.89, 3.28, 18.54], [-1.89, 5.47, 19.91], [-3.78, 0.0, 20.95], [-9.46, 1.1, 21.52], [-9.46, 3.3, 23.21], [-9.47, 1.1, 23.76], [-1.82, 5.49, 24.85], [-1.3, 0.7, 43.09], [-2.48, 2.34, 41.63], [-4.35, 0.7, 41.68], [-1.95, 0.7, 39.9], [-0.14, 5.62, 39.74], [-3.51, 0.7, 38.46], [-1.12, 5.63, 37.42], [-2.5, 0.68, 36.17], [-4.32, -0.97, 35.93], [-1.95, 5.59, 34.36], [-0.13, 0.68, 34.13], [-3.48, -0.93, 32.88], [-1.14, 0.69, 31.84], [-2.52, 2.33, 30.56], [-4.34, 0.69, 30.38], [-1.98, 0.69, 28.7], [-0.08, 5.61, 28.6], [-3.57, 0.68, 27.19], [-6.04, 3.98, 43.09], [-7.21, -0.94, 41.63], [-9.09, -2.58, 41.68], [-6.68, 3.98, 39.9], [-4.87, 2.34, 39.74], [-8.24, -2.58, 38.46], [-5.85, 2.36, 37.42], [-7.23, 3.96, 36.17], [-9.05, 2.31, 35.93], [-6.68, 2.31, 34.36], [-4.86, 3.96, 34.13], [-8.21, 2.35, 32.88], [-5.87, 3.97, 31.84], [-7.25, -0.94, 30.56], [-9.07, -2.59, 30.38], [-6.72, 3.96, 28.69], [-4.81, 2.32, 28.61], [-8.3, -2.57, 27.18], [-1.3, 3.98, 43.09], [-2.48, 5.62, 41.63], [-4.35, 3.98, 41.68], [-1.95, 3.98, 39.9], [-0.14, 2.34, 39.74], [-3.51, 3.98, 38.46], [-1.12, 2.36, 37.42], [-2.5, 3.96, 36.17], [-4.32, 2.31, 35.93], [-1.95, 2.31, 34.36], [-0.13, 3.96, 34.13], [-3.48, 2.35, 32.88], [-1.14, 3.97, 31.84], [-2.52, 5.61, 30.57], [-4.34, 3.98, 30.37], [-1.98, 3.98, 28.69], [-0.09, 2.33, 28.62], [-3.59, 3.97, 27.19], [-6.04, 0.7, 43.09], [-7.21, 2.34, 41.63], [-9.09, 0.7, 41.68], [-6.68, 0.7, 39.9], [-4.87, -0.94, 39.74], [-8.24, 0.7, 38.46], [-5.85, -0.92, 37.42], [-7.23, 0.68, 36.17], [-9.05, -0.97, 35.93], [-6.68, -0.97, 34.36], [-4.86, 0.68, 34.13], [-8.21, -0.93, 32.88], [-5.87, 0.69, 31.84], [-7.25, 2.33, 30.56], [-9.08, 0.7, 30.38], [-6.72, 0.7, 28.69], [-4.82, -0.95, 28.6], [-8.33, 0.66, 27.19]], "largest_force_eV_per_A": 0.054}, "run_times": ["structure search with the learned potential PET-MAD and D3 (162 atoms): 272 s on 16 vCPUs (AMD EPYC).", "r²SCAN+rVV10 potentials and edges of a bulk crystal in our DFT code (6 atoms): 11 s on 16 vCPUs (AMD EPYC).", "HSE06 band edges of a bulk crystal in our DFT code (6 atoms): 9 s on 16 vCPUs (AMD EPYC).", "r²SCAN+rVV10 relaxation of a slab in our DFT code, 3 runs (72 to 162 atoms): 54 to 622 s each on 16 vCPUs (AMD EPYC, Intel Xeon).", "r²SCAN+rVV10 single point of a slab in our DFT code (162 atoms): 292 s on 60 vCPUs (Intel Xeon).", "r²SCAN+rVV10 single point of a slab in our DFT code, 2 runs (72 to 90 atoms): 35 to 47 s each on 16 vCPUs (AMD EPYC)."]}